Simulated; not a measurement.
{"formula": "YPtGe", "space_group": "Imm2", "property": "orbital make-up of the electronic states", "method": {"name": "r²SCAN, with Löwdin's projections of the states", "program": "our DFT code", "known_error": "In our tests on 61 crystals, our DFT code and VASP agreed within 0.05 eV on a centre and 1 point on a share nine times in ten, but another choice of orbitals often changes a share by 10 to 60% of itself, and typically moves a centre by 0.1 eV, or by 0.3 for an early metal's d and 0.7 for a metal's p."}, "notes": ["Our DFT code projects the states on free atoms' orbitals, made orthogonal by Löwdin's method, and our own script averages over energy, so counts and shares are approximate.", "A shell's centre is the mean energy of the middle 80% of its filled states, over all its element's atoms, and its marks are the means around their 10% and 90% points. Its count includes its share of the bonds, so a formally empty shell has one too.", "Energies are from the Fermi level, and states are counted down to −12 eV, or −17 for Y 4d, Ge 4s and Ge 4p. A shell may have gaps between its marks, so its centre is a mean and needn't be a level. Weight in a distant band can pull a mark far out, and the centre too.", "Densities of states are of both spins, and are converged to about 5%, except beside narrow peaks and in dips. Those at the Fermi level are averaged over about 0.1 eV, so beside a steep edge they take in its tail.", "The rest of the states lies in shells that aren't named, such as most elements' outer s, or in no orbital, as between the atoms. Most metals' empty p shells aren't projected on, so their neighbours' counts and shares take in part of that weight.", "The d shell of Y is wide enough to take in part of the neighbours' states, so its weight in the filled states and at the Fermi level can be too high.", "These states are calculated without spin–orbit coupling, which would split Pt 5d."], "values": {"filled_shells": {"Y 4d": {"electrons_per_atom": 2.0, "centre_eV": -2.94, "lower_mark_eV": -7.6, "upper_mark_eV": -0.5}, "Pt 5d": {"electrons_per_atom": 9.0, "centre_eV": -3.75, "lower_mark_eV": -5.1, "upper_mark_eV": -2.1}, "Ge 4s": {"electrons_per_atom": 1.4, "centre_eV": -9.2, "lower_mark_eV": -10.6, "upper_mark_eV": -3.5}, "Ge 4p": {"electrons_per_atom": 3.0, "centre_eV": -3.38, "lower_mark_eV": -5.8, "upper_mark_eV": -0.7}}, "states_at_the_fermi_level_per_eV_per_atom": 0.3, "mean_states_per_eV_per_atom_in_ranges_from_the_fermi_level": {"−1.5 to 0 eV": 0.5, "−0.3 to 0 eV": 0.32, "0 to 0.3 eV": 0.32, "0 to 1.5 eV": 0.4}, "shares_at_the_fermi_level_percent": {"Y 4d": 40, "Ge 4p": 30, "Pt 5d": 20, "Ge 4s": 2, "the rest": 9}, "states_at_the_fermi_level_per_eV_per_atom_of_its_element": {"Y 4d": 0.36, "Pt 5d": 0.18, "Ge 4s": 0.018, "Ge 4p": 0.28}}, "structure": {"cell": {"a": 4.365, "b": 21.184, "c": 7.554}, "sites": [["Y", "2a", 0, 0, 0], ["Y", "2b", 0, 0.5, 0.0849], ["Y", "4d", 0, 0.1663, 0.088], ["Y", "4d", 0, 0.3316, 0.0055], ["Pt", "4d", 0, 0.0725, 0.374], ["Pt", "4d", 0, 0.2371, 0.7142], ["Pt", "4d", 0, 0.3975, 0.3775], ["Ge", "4d", 0, 0.0965, 0.7046], ["Ge", "4d", 0, 0.2703, 0.3848], ["Ge", "4d", 0, 0.4356, 0.7041]], "relaxed_in": "r²SCAN", "starting_structure": "a guess, made by putting other elements into another crystal's structure, and relaxing or resizing it with learned potentials"}, "ground_state": {"method": "r²SCAN", "program": "our DFT code", "energy_above_hull_meV_per_atom": 0, "magnetic_order": "none"}, "notes_on_the_results": {"notes": ["Within 1.5 eV of the Fermi level the density of states, per eV and atom and averaged over about 0.1 eV, is highest (0.78) at −1.45 eV. It stays above half of that from −2.08 to −0.33 eV, which reaches beyond those 1.5 eV. Within 1.5 eV of the Fermi level it is lowest (0.28) at +0.55 eV."]}, "run_times": {"this_property": ["Our DFT code, r²SCAN single point with density of states (18 atoms, 8×8×8 k-mesh, 15×15×15 k-mesh for the density of states): 3.2 min on 16 vCPUs (AMD EPYC)."]}}